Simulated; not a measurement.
{"material": "R-3m B(01-12) on I4/mmm Ba₂ZrS₄(001)", "family": "junctions of semiconductors and insulators", "design": {"substrate": "Ba2ZrS4", "film": "B", "fit": 1}, "method": "One abrupt interface between two stoichiometric slabs in vacuum, at 0 K, with the film strained to the substrate. Indices are on the axes of each space group's standard setting. Each crystal was relaxed beforehand in r²SCAN+rVV10 in VASP. The learned potential PET-MAD ranked its faces and endings, and with D3 chose the arrangement, and but for magnetic metals and some other magnets set the film's thinning and inner displacements and each slab's far face, which DFT holds as they are. r²SCAN+rVV10 in our DFT code (PAW, 480 eV, dipole correction) relaxed up to 6 Å on each side of the interface, and the same atoms of each slab alone, for up to three pairs of endings. The values are those of the pair with the highest work of separation less the cost of its two cuts, which is the potential's less what the bare slabs gain in DFT. Band edges are those of the unstrained bulk crystals in HSE06, plus any spin–orbit shift from r²SCAN in VASP, lined up by the atoms' potentials in each slab's middle, and followed to the interface along any field there.", "check_against_measurements": {"summary": "The valence offsets were compared with published measurements on 103 pairs, whatever face was measured, and the conduction offsets on 40, many of them derived from measured gaps. They were 0.91 and 0.93 eV off (root mean square). Half of the valence offsets were within 0.38 eV, but 19 missed by over 1 eV, and the worst by 3.9 eV. Sorted afterwards, those with a face that is said to be made neutral by a partly filled plane, or with a warning of a field, did no better than predicting no change, and those with a gap of over 6 eV were about 1.2 eV off. The work and the dipole are unchecked. About a fifth of the library was added after this comparison: most of its magnets, ordered alloys and semimetals, every crystal of over 24 atoms, and those with Pr, Nd or a noble gas.", "properties": {"valence offset": {"bar": "missed, with a mean error in a change of 0.92 eV, against a bar of 0.35 and 1.76 for predicting no change", "least_change_taken_as_resolved": "0.95 eV"}, "conduction offset": {"bar": "missed, with a mean error in a change of 0.70 eV, against a bar of 0.35 and 1.42 for predicting no change", "least_change_taken_as_resolved": "0.95 eV"}}}, "known_limit": "Our DFT code often warns that a k-mesh, which is shifted off Γ, lacks the crystal's symmetry. For 107 bulk crystals with that warning, the HSE06 gaps were within 0.1 eV of VASP's. Its effect on the slabs is untested.", "warnings": ["Nothing tests how far the two crystals would react in time, or whether this interface could be grown. Other faces, endings or oxygen contents can give very different values."], "caution": "Some of these results are doubtful; see the notes after them.", "substrate": {"formula": "Ba2ZrS4", "space_group": "I4/mmm", "lattice_lengths_A": [4.958, 4.958, 15.764], "face": "(001)", "cells_in_the_ending": 1, "outer_planes_before_relaxing": "S, Ba at 0.3 Å, ZrS₂ at 2.6 Å", "on_the_relaxed_bare_face": "each element's outermost atom lies at a depth of 0.0 Å for S, 0.4 Å for Ba and 2.5 Å for Zr", "hse06_gap_eV": 1.36, "r2scan_rvv10_gap_without_spin_orbit_coupling_eV": 0.9, "spin_orbit_coupling_included": true, "bare_ionisation_energy_eV": 4.93, "bare_electron_affinity_eV": 3.57}, "film": {"formula": "B", "space_group": "R-3m", "lattice_lengths_A": [4.896, 4.896, 12.508], "face": "(01-12)", "cells_in_the_ending": 1, "outer_planes_before_relaxing": "B, B₂ at 0.4 Å, B₂ at 1.0 Å, B₂ at 1.6 Å", "note": "The lattice lengths are the unstrained crystal's, and the bare levels the strained film's.", "hse06_gap_eV": 2.05, "r2scan_rvv10_gap_without_spin_orbit_coupling_eV": 1.59, "spin_orbit_coupling_included": false, "bare_ionisation_energy_eV": 5.39, "bare_electron_affinity_eV": 3.34}, "fit": "1 cell of B(01-12) on 1 of Ba₂ZrS₄(001), with [01-1-1] along [010], in 24.6 Å² and 81 atoms; the film is strained by +1.3% and −1.6% in the plane and +0.1% along its normal", "values": {"valence_offset_eV": 1.67, "conduction_offset_eV": 2.36, "work_of_separation_J_per_m2": 1.44, "shortest_distance_across_A": 1.9, "interface_dipole_eV": 2.13, "alignment": "a broken gap (type III), with the lower conduction edge in Ba₂ZrS₄ and the higher valence edge in B"}, "standard_errors": {"valence_offset_eV": 0.2, "conduction_offset_eV": 0.2, "interface_dipole_eV": 0.2}, "definitions": {"valence_offset_eV": "The film's valence edge less the substrate's.", "conduction_offset_eV": "The film's conduction edge less the substrate's.", "work_of_separation_J_per_m2": "The energy to part the interface into two relaxed slabs, with the film still strained.", "shortest_distance_across_A": "The shortest distance between an atom of the substrate and one of the film.", "interface_dipole_eV": "How far joining raises the film's levels against the substrate's, from where a common vacuum level puts them.", "standard_errors": "Rough allowances for tied endings, a field in a slab, charge in r²SCAN's bands or a semimetal's gap on the k-mesh. They aren't statistical, and leave out the method's own error."}, "search": ["the learned potential PET-MAD, with D3's dispersion, relaxed 32 placings, and has a work of separation of 1.71 J/m² for this one", "Ba₂ZrS₄ ends, before relaxing and in one cell of its face, in S, Ba at 0.3 Å, ZrS₂ at 2.6 Å", "B ends, before relaxing and in one cell of its face, in B, B₂ at 0.4 Å, B₂ at 1.0 Å, B₂ at 1.6 Å"], "other_endings": [], "bonding": "shortest distance across 1.90 Å (B–S, the film's atom first); contacts within 1.17 times their covalent radii and 0.7 Å of both atoms' shortest: B–S 4.1 per nm² at 1.90 Å, B–Ba 8.1 per nm² at 3.07 Å", "structure": {"cell_A": [[4.958, 0.0, 0.0], [0.0, 4.958, 0.0], [0.0, 0.0, 53.76]], "symbols": "S Ba Zr S S Ba S S Ba Zr S S Ba S S Ba Zr S S Ba S B B B B B B B B B B B B B B B B B B B B B B B B B B B B B B B B B B B B B B B B B B B B B B B B B B B B B B B B B B B B", "substrate_atoms": 21, "positions_from_the_learned_potential_A": [[4.95, 4.95, 7.1], [2.49, 2.48, 7.53], [0.0, 4.96, 9.64], [2.48, 4.96, 9.67], [0.01, 2.48, 9.67], [2.48, 2.48, 11.91], [0.0, 0.0, 12.25], [2.48, 2.48, 14.97], [0.0, 0.0, 15.32], [2.48, 2.48, 17.55], [4.96, 2.48, 17.55], [2.48, 4.96, 17.55], [4.96, 4.96, 19.79], [2.48, 2.48, 20.13], [4.96, 4.96, 22.85], [2.48, 2.48, 23.2], [4.95, 4.95, 25.35], [2.48, 4.96, 25.48], [4.95, 2.48, 25.45], [2.45, 2.48, 27.63], [0.3, 0.0, 28.02], [3.59, 0.01, 46.66], [4.94, 4.16, 46.3], [4.94, 0.82, 46.3], [3.48, 3.38, 45.76], [3.48, 1.59, 45.76], [2.56, 0.01, 45.31], [0.96, 0.01, 45.19], [0.02, 1.48, 44.71], [0.02, 3.5, 44.71], [3.43, 0.88, 44.08], [3.43, 4.1, 44.09], [4.93, 0.01, 43.7], [0.97, 2.49, 43.32], [2.47, 1.61, 42.93], [2.47, 3.37, 42.93], [0.89, 1.04, 42.29], [0.89, 3.95, 42.29], [4.91, 2.49, 41.85], [3.27, 2.49, 41.69], [2.32, 3.94, 41.25], [2.33, 1.03, 41.25], [0.77, 3.37, 40.59], [0.77, 1.62, 40.59], [2.28, 2.5, 40.22], [3.28, 0.0, 39.81], [4.79, 4.09, 39.43], [4.79, 0.89, 39.43], [3.23, 3.52, 38.77], [3.23, 1.47, 38.78], [2.29, 0.01, 38.33], [0.65, 0.02, 38.18], [4.67, 1.46, 37.74], [4.67, 3.51, 37.73], [3.11, 0.89, 37.08], [3.12, 4.09, 37.08], [4.62, 0.02, 36.7], [0.66, 2.48, 36.29], [2.18, 1.61, 35.92], [2.17, 3.37, 35.92], [0.61, 1.04, 35.26], [0.61, 3.95, 35.26], [4.63, 2.49, 34.82], [2.99, 2.49, 34.66], [2.05, 3.94, 34.23], [2.05, 1.04, 34.23], [0.47, 3.37, 33.58], [0.48, 1.62, 33.58], [1.97, 2.49, 33.18], [2.96, 0.02, 32.85], [4.46, 4.11, 32.44], [4.46, 0.88, 32.44], [2.91, 3.52, 31.81], [2.91, 1.47, 31.8], [1.99, 0.01, 31.31], [0.35, 0.01, 31.19], [4.4, 1.6, 30.78], [4.4, 3.39, 30.78], [2.94, 0.83, 30.18], [2.93, 4.15, 30.19], [4.39, 0.01, 29.7]], "relaxed_positions_A": [[4.95, 4.95, 7.1], [2.49, 2.48, 7.53], [0.0, 4.96, 9.64], [2.48, 4.96, 9.67], [0.01, 2.48, 9.67], [2.48, 2.48, 11.91], [0.0, 0.0, 12.25], [2.48, 2.48, 14.97], [0.0, 0.0, 15.32], [2.48, 2.48, 17.55], [4.96, 2.48, 17.55], [2.48, 4.96, 17.55], [4.96, 4.96, 19.79], [2.48, 2.48, 20.13], [4.96, 4.96, 22.85], [2.48, 2.48, 23.2], [4.96, 4.96, 25.37], [2.49, 4.96, 25.45], [4.97, 2.48, 25.42], [2.52, 2.48, 27.66], [0.22, 0.01, 28.0], [3.55, 0.01, 46.7], [4.9, 4.15, 46.34], [4.9, 0.82, 46.34], [3.45, 3.38, 45.8], [3.45, 1.59, 45.8], [2.53, 0.01, 45.36], [0.93, 0.01, 45.23], [-0.02, 1.48, 44.75], [-0.01, 3.49, 44.75], [3.39, 0.88, 44.13], [3.39, 4.09, 44.13], [4.89, 0.01, 43.74], [0.93, 2.49, 43.37], [2.43, 1.61, 42.97], [2.43, 3.37, 42.98], [0.85, 1.04, 42.33], [0.85, 3.95, 42.33], [4.87, 2.49, 41.89], [3.23, 2.49, 41.74], [2.29, 3.94, 41.29], [2.29, 1.02, 41.29], [0.73, 3.36, 40.64], [0.74, 1.61, 40.63], [2.24, 2.49, 40.26], [3.24, 0.0, 39.85], [4.76, 4.09, 39.47], [4.75, 0.88, 39.47], [3.19, 3.52, 38.81], [3.19, 1.47, 38.82], [2.26, 0.01, 38.37], [0.61, 0.01, 38.22], [4.63, 1.46, 37.78], [4.63, 3.5, 37.77], [3.07, 0.88, 37.12], [3.08, 4.09, 37.12], [4.58, 0.02, 36.74], [0.63, 2.48, 36.33], [2.14, 1.61, 35.96], [2.13, 3.36, 35.96], [0.58, 1.04, 35.3], [0.58, 3.95, 35.3], [4.6, 2.49, 34.86], [2.95, 2.49, 34.71], [2.01, 3.94, 34.27], [2.01, 1.04, 34.26], [0.46, 3.37, 33.61], [0.46, 1.62, 33.61], [1.97, 2.49, 33.23], [2.96, 0.01, 32.86], [4.46, 4.11, 32.46], [4.46, 0.87, 32.45], [2.91, 3.52, 31.82], [2.92, 1.46, 31.82], [1.99, 0.01, 31.36], [0.37, 0.01, 31.21], [4.4, 1.58, 30.79], [4.4, 3.4, 30.79], [2.94, 0.81, 30.2], [2.94, 4.17, 30.2], [4.39, 0.01, 29.74]], "largest_force_eV_per_A": 0.073}, "notes_on_the_results": {"warnings": ["The slab of Ba₂ZrS₄ carries a field, by which its levels are put 0.27 eV lower at the interface than in its middle. The values are less sure for that.", "In r²SCAN's narrower gaps the two crystals' bands overlap, so charge that passes between them may make the offsets too small."]}, "run_times": ["structure search with the learned potential PET-MAD and D3 (81 atoms): 225 s on 16 vCPUs (AMD EPYC).", "r²SCAN+rVV10 potentials and edges of a bulk crystal in our DFT code, 2 runs (7 to 12 atoms): 4 to 7 s each on 16 vCPUs (AMD EPYC).", "HSE06 band edges of a bulk crystal in our DFT code, 2 runs (7 to 12 atoms): 7 to 10 s each on 16 vCPUs (AMD EPYC, Intel Xeon).", "r²SCAN+rVV10 relaxation of a slab in our DFT code, 3 runs (21 to 81 atoms): 34 to 117 s each on 16 vCPUs (Intel Xeon).", "r²SCAN+rVV10 single point of a slab in our DFT code, 3 runs (21 to 81 atoms): 6 to 84 s each on 16 vCPUs (AMD EPYC, Intel Xeon)."]}